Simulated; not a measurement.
{"property": "binding of a point defect to a dislocation", "host": "Rh", "host_structure": "fcc", "dislocation": "1/2⟨110⟩ 60° dislocation", "burgers_vector": "1/2⟨110⟩, 2.67 Å long", "line": "⟨110⟩", "glide_plane": "{111}", "defect": "Al in place of Rh", "series": ["Substitutes for Rh, and its vacancy, at the 1/2⟨110⟩ 60° dislocation in Rh, by defect", "Al in place of Rh at the dislocations of Rh, by dislocation", "Substitutional Al at the 1/2⟨110⟩ 60° dislocation in fcc elements, by host"], "definition": "The defect's energy in the perfect crystal less that at its best place found at the core, each over the same cell without it, so that a positive value means attraction. The defect is defined by the atoms added and removed, and may take any shape.", "cell": "A periodic cell of 630 atoms, 8.0 Å long along the line, has two straight dislocations of opposite sign. Each lies 24 Å from the nearest other, and the cell was strained to cancel its mean normal stresses across the line, which leaves shear stresses of up to 1.8 GPa. Like dislocations repeat every 41 Å on a glide plane, which makes a split or spread core narrower than a lone one. One dislocation takes the defect.", "method": "Plane-wave PAW DFT in our DFT code, at 0 K, with no vibrations or spin–orbit coupling. Every run has a cutoff of 330 eV (the middle of its fade, and below the program's default for many elements), with our DFT code's larger frozen core for Rh, and Gaussian smearing of 0.25 eV. PBEsol relaxed the structures, at its own lattice. The values in r²SCAN and RPBE are single points on those, scaled to each one's own volume. Each supercell's energy follows our DFT code's search for lower electronic states, magnetic ones included. The reference is a perfect supercell of 243 atoms with the same length along the line. Forces are under 0.02 eV/Å, with the atoms over 11 Å across the line from the defect held, on a 1×1×2 k-mesh that is shifted by a quarter step. Half-shifted meshes of 2×3×8 and 3×3×8 in the two cells, run from the same moments with no new search, change PBEsol's binding by +0.02 eV, which is added to each method's value. They also decide between places within 0.08 eV.", "search": "At the core the learned potential PET-MAD made 42 relaxations, from unlike sites and from random leaps. DFT relaxed 5 structures: the lowest of those and some sites picked for their strain or bonding. The perfect crystal was searched likewise, with 1 in DFT.", "known_errors": "This kind of calculation narrowly missed its check against measurements. r²SCAN gave 9 of 13 bindings within a factor of 1.5 (median error 18%), while H in Al, N in Fe, O in Ta and Ag in Al were 36 to 70% too weak. Differences between like cases had 13 of 16 signs right, but a median error of 53%, where 50% was allowed. That covers only the hosts Al, Fe, Ni, Cu, Ag, Ta and W. In a test with embedded-atom potentials, this cell bound a vacancy 15% more strongly in Al and 26% more strongly in Cu than a cell over twice as wide. In 5 DFT repeats, a line at least half as long again changed the binding by 0.015 eV (3%) on average. In 11 random cases, a search twice as wide and from another seed changed none by over 0.03 eV (3%). On nine bindings in Al, Cu, Mo and W, eight of them in smaller cells, r²SCAN in VASP differed by 0.012 eV (2%) on average, and by at most 0.035 eV (9%). On 27 in Al, Nb and Ta it differed by 0.029 eV (4%) on average, and most for Fe, whose moments differed too: by 0.12 eV (14%) in Ta, and by 0.23 eV in Nb, where our DFT code found no binding. In 58 tests of r²SCAN, PBEsol and RPBE on small cells, these settings gave forces within 0.5% of those at 600 eV with the default cores.", "binding_energy_eV": {"PBEsol": 0.24, "r²SCAN": 0.2, "RPBE": 0.18}, "agreement": "All find attraction. They span 0.06 eV, or 29% of their mean size.", "by_place": {"about": "PBEsol's binding at each unlike place that it relaxed, on the relaxations' mesh, plus the finer meshes' change of the best place's binding. So the other rows can be 0.1 eV off.", "columns": ["x from the core's middle (Å)", "y", "the clean site's volume (% over the crystal's)", "nearest atoms", "binding (eV)"], "rows": [[-2.7, 1.3, 7.3, "12 Rh at 2.56–2.97 Å", 0.24], [-2.9, -0.9, -2.5, "11 Rh at 2.51–2.74 Å", 0.25], [6.0, -0.8, -0.8, "11 Rh at 2.48–2.75 Å", 0.22], [-4.4, -3.1, -3.2, "12 Rh at 2.57–2.74 Å", 0.08], [3.1, -11.9, -0.2, "12 Rh at 2.65–2.69 Å", 0.02, "between the dislocations"]]}, "structures_in_PBEsol": {"about": "Of the main states. Atoms are given in Å from the guest, with z along the line, and at the core y normal to {111}. The crystal's nearest neighbours are 2.67 Å apart. A Löwdin charge depends on its basis, and suits only a comparison of the two places.", "clean_core": {"atoms_unlike_the_crystal's_by_common_neighbour_analysis_in_2.67_ang_of_line": {"hcp": 7, "other": 3}}, "at_the_core": {"ang_from_the_core's_middle": 3.0, "side": "away from the extra half-plane (stretched)", "clean_site's_Voronoi_volume_percent_over_the_crystal's": 7.3, "nearest_atoms": "12 Rh at 2.56–2.97 Å", "ang_off_its_site": 0.01, "host_atoms_that_moved_over_0.3_bonds": 0, "Lowdin_charge_e": -0.44, "moment_added_to_the_cell_muB": 0.0, "atoms": ["Al 0.00 0.00 0.00", "Rh -0.22 -2.23 1.24", "Rh -0.87 2.12 -1.22", "Rh 0.05 -0.01 -2.63", "Rh 1.57 2.12 0.14", "Rh 0.05 -0.01 2.64", "Rh -0.23 -2.26 -1.42", "Rh -0.89 2.14 1.45", "Rh 2.52 0.00 -1.31", "Rh 2.53 0.00 1.38", "Rh -2.58 0.04 1.34", "Rh -2.60 0.04 -1.34", "Rh 1.98 -2.21 -0.11", "Rh -2.40 -2.21 -0.07", "Rh 1.57 2.13 -2.52", "Rh 1.58 2.13 2.81", "Rh 1.97 -2.22 2.57", "Rh -3.29 2.23 0.08"]}, "in_the_perfect_crystal": {"nearest_atoms": "12 Rh at 2.65–2.68 Å", "ang_off_its_site": 0.0, "host_atoms_that_moved_over_0.3_bonds": 0, "Lowdin_charge_e": -0.46, "moment_added_to_the_cell_muB": 0.0, "atoms": ["Al 0.00 0.00 0.00", "Rh 0.00 0.00 -2.65", "Rh 0.00 0.00 2.65", "Rh 0.77 -2.18 1.33", "Rh 0.77 -2.18 -1.33", "Rh -0.77 2.18 1.33", "Rh -0.77 2.18 -1.33", "Rh -2.32 0.00 1.33", "Rh 2.32 0.00 -1.33", "Rh -1.54 -2.18 0.00", "Rh 1.54 2.18 0.00", "Rh -2.32 0.00 -1.33", "Rh 2.32 0.00 1.33", "Rh -1.54 -2.18 -2.67", "Rh -1.54 -2.18 2.67", "Rh 1.54 2.18 -2.67", "Rh 1.54 2.18 2.67", "Rh -3.08 2.18 0.00", "Rh 3.08 -2.18 0.00"]}}, "run_times": ["PBEsol relaxation of the host alone in the dipole's cell, with a search for lower electronic states, in our DFT code (630 atoms): 153 s on one H200.", "a search of a defect's sites and shapes, with the learned potential PET-MAD, 2 runs (243 to 630 atoms): 71 to 145 s each on 16 vCPUs (AMD EPYC, Intel Xeon).", "PBEsol relaxation of the defect in the dipole's cell, with a search for lower electronic states, in our DFT code, 4 runs (630 atoms): 132 to 154 s each on one H200.", "PBEsol relaxation of the defect in the dipole's cell, with a search for lower electronic states, in our DFT code (630 atoms): 141 s on one H100.", "PBEsol single point of the host alone in the dipole's cell, on a finer mesh, in our DFT code (630 atoms): 138 s on one H200.", "PBEsol single point of the defect in the dipole's cell, on a finer mesh, in our DFT code, 3 runs (630 atoms): 137 to 143 s each on one H200.", "r²SCAN single point of the defect in the dipole's cell, with a search for lower electronic states, in our DFT code (630 atoms): 230 s on one H200.", "r²SCAN single point of the host alone in the dipole's cell, with a search for lower electronic states, in our DFT code (630 atoms): 235 s on one H200.", "RPBE single point of the defect in the dipole's cell, with a search for lower electronic states, in our DFT code (630 atoms): 137 s on one H100.", "RPBE single point of the host alone in the dipole's cell, with a search for lower electronic states, in our DFT code (630 atoms): 135 s on one H200.", "PBEsol relaxation of the host alone in the perfect supercell, with a search for lower electronic states, in our DFT code (243 atoms): 627 s on 16 vCPUs (AMD EPYC).", "PBEsol relaxation of the defect in the perfect supercell, with a search for lower electronic states, in our DFT code (243 atoms): 572 s on 16 vCPUs (AMD EPYC).", "PBEsol single point of the host alone in the perfect supercell, on a finer mesh, in our DFT code (243 atoms): 26 s on one H100.", "PBEsol single point of the defect in the perfect supercell, on a finer mesh, in our DFT code (243 atoms): 26 s on one H200.", "r²SCAN single point of the defect in the perfect supercell, with a search for lower electronic states, in our DFT code (243 atoms): 1,192 s on 16 vCPUs (AMD EPYC).", "r²SCAN single point of the host alone in the perfect supercell, with a search for lower electronic states, in our DFT code (243 atoms): 1,103 s on 16 vCPUs (AMD EPYC).", "RPBE single point of the defect in the perfect supercell, with a search for lower electronic states, in our DFT code (243 atoms): 472 s on 16 vCPUs (AMD EPYC).", "RPBE single point of the host alone in the perfect supercell, with a search for lower electronic states, in our DFT code (243 atoms): 514 s on 16 vCPUs (AMD EPYC)."]}